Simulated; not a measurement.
{"series": "Reactions of AlHCl2 in the gas: exchange at Al–Cl", "what_changes": "the other molecule", "about": "These values are gathered from the members' own records, and the series may have further members that aren't given here. A pair of members is compared in the methods that have both. The methods disagree on it if two put it in opposite orders, each by more than any stated margin, and it's otherwise too close to tell if one is within that margin. Signs are counted likewise. A percentage is null where the mean size is within the margin. Agreement between methods doesn't show that they're right.", "quantities": [{"quantity": "the reaction's enthalpy at 298 K, in kJ/mol", "methods_and_checks": ["Single points in def2-TZVPD in PySCF, on ωB97X-D3(BJ) structures (or in a few cases ωB97X-V's) that the learned potential OrbMol-v2 proposed, with harmonic thermal terms. Each is one reaction of free molecules in the gas, which was listed by rule, and the pair may react faster in another way. Against measurements on small molecules, ωB97M-V missed three of our five marks. Its reaction enthalpies are off by 7 kJ/mol on average (8%) in 27 cases with no transition metal, which passed, and by 20 (24%) in 14 with one, which missed. Its 16 rates of abstraction are off threefold on average, which passed. Its 12 other rates are off twentyfold, and their changes between like cases by 106%, which missed. The worst are its only two of transition metals: Ti(NMe2)4 with NH3 is ten million times too slow, for no known reason, and Fe(CO)4 with H2, which changes spin, 20,000 times too fast. Its 20 activation energies are off by 7 kJ/mol (42%), which missed. In that order CCSD(T), which lacks that Ti case, is off by 6%, 16%, elevenfold, eightfold and 21%. Four more cases have no calculated rate. Nearly all the rates are of silanes and germanes, and none is of Mo, W, Ru, Rh or Ir, nor of an exchange between centres, a silylation, an addition to an oxo or a transfer of O."], "members": [{"member": "AlHCl2 + AlH3 → AlH2Cl + AlH2Cl", "ωB97M-V": -6.4, "PW6B95-D3(BJ)": -6.5, "PBE0-D3(BJ)": -6.2, "r²SCAN-D4": -5.9}, {"member": "AlHCl2 + BH3 → AlH2Cl + BH2Cl", "note": "Its own record has doubts.", "ωB97M-V": 57.9, "PW6B95-D3(BJ)": 55.2, "PBE0-D3(BJ)": 54.0, "r²SCAN-D4": 58.1}, {"member": "AlHCl2 + H2 → AlH2Cl + HCl", "ωB97M-V": 144.5, "PW6B95-D3(BJ)": 146.8, "PBE0-D3(BJ)": 143.3, "r²SCAN-D4": 153.1}, {"member": "AlHCl2 + SiH4 → AlH2Cl + SiH3Cl", "ωB97M-V": 70.0, "PW6B95-D3(BJ)": 70.8, "PBE0-D3(BJ)": 70.2, "r²SCAN-D4": 74.2}], "agreement": {"margin": 4.0, "all methods": {"on_each_member's_sign": {"agree": 4, "disagree": 0}, "on_each_pair's_order": {"agree": 6, "disagree": 0}}, "PW6B95-D3(BJ) against ωB97M-V": {"on_each_member's_sign": {"agree": 4, "disagree": 0}, "on_each_pair's_order": {"agree": 6, "disagree": 0}, "mean_difference": 0.075, "mean_absolute_difference_as_percent_of_the_mean_size": 2.1, "mean_absolute_difference_in_changes_between_members_as_percent_of_their_mean_size": 3.4}, "PBE0-D3(BJ) against ωB97M-V": {"on_each_member's_sign": {"agree": 4, "disagree": 0}, "on_each_pair's_order": {"agree": 6, "disagree": 0}, "mean_difference": -1.17, "mean_absolute_difference_as_percent_of_the_mean_size": 2.0, "mean_absolute_difference_in_changes_between_members_as_percent_of_their_mean_size": 2.9}, "r²SCAN-D4 against ωB97M-V": {"on_each_member's_sign": {"agree": 4, "disagree": 0}, "on_each_pair's_order": {"agree": 6, "disagree": 0}, "mean_difference": 3.38, "mean_absolute_difference_as_percent_of_the_mean_size": 4.8, "mean_absolute_difference_in_changes_between_members_as_percent_of_their_mean_size": 6.2}}}, {"quantity": "the enthalpy of the fastest path's highest saddle over the free reactants at 298 K, in kJ/mol", "methods_and_checks": ["Single points in def2-TZVPD in PySCF, on ωB97X-D3(BJ) structures (or in a few cases ωB97X-V's) that the learned potential OrbMol-v2 proposed, with harmonic thermal terms. Each is one reaction of free molecules in the gas, which was listed by rule, and the pair may react faster in another way. Against measurements on small molecules, ωB97M-V missed three of our five marks. Its reaction enthalpies are off by 7 kJ/mol on average (8%) in 27 cases with no transition metal, which passed, and by 20 (24%) in 14 with one, which missed. Its 16 rates of abstraction are off threefold on average, which passed. Its 12 other rates are off twentyfold, and their changes between like cases by 106%, which missed. The worst are its only two of transition metals: Ti(NMe2)4 with NH3 is ten million times too slow, for no known reason, and Fe(CO)4 with H2, which changes spin, 20,000 times too fast. Its 20 activation energies are off by 7 kJ/mol (42%), which missed. In that order CCSD(T), which lacks that Ti case, is off by 6%, 16%, elevenfold, eightfold and 21%. Four more cases have no calculated rate. Nearly all the rates are of silanes and germanes, and none is of Mo, W, Ru, Rh or Ir, nor of an exchange between centres, a silylation, an addition to an oxo or a transfer of O."], "members": [{"member": "AlHCl2 + H2 → AlH2Cl + HCl", "ωB97M-V": 139.2, "PW6B95-D3(BJ)": 135.3, "PBE0-D3(BJ)": 122.9, "r²SCAN-D4": 125.9}, {"member": "AlHCl2 + SiH4 → AlH2Cl + SiH3Cl", "ωB97M-V": 76.4, "PW6B95-D3(BJ)": 67.5, "PBE0-D3(BJ)": 63.5, "r²SCAN-D4": 66.9}], "agreement": {"margin": 4.0, "all methods": {"on_each_member's_sign": {"agree": 2, "disagree": 0}, "on_each_pair's_order": {"agree": 1, "disagree": 0}}, "PW6B95-D3(BJ) against ωB97M-V": {"on_each_member's_sign": {"agree": 2, "disagree": 0}, "on_each_pair's_order": {"agree": 1, "disagree": 0}, "mean_difference": -6.4, "mean_absolute_difference_as_percent_of_the_mean_size": 5.9, "mean_absolute_difference_in_changes_between_members_as_percent_of_their_mean_size": 8.0}, "PBE0-D3(BJ) against ωB97M-V": {"on_each_member's_sign": {"agree": 2, "disagree": 0}, "on_each_pair's_order": {"agree": 1, "disagree": 0}, "mean_difference": -14.6, "mean_absolute_difference_as_percent_of_the_mean_size": 13.5, "mean_absolute_difference_in_changes_between_members_as_percent_of_their_mean_size": 5.4}, "r²SCAN-D4 against ωB97M-V": {"on_each_member's_sign": {"agree": 2, "disagree": 0}, "on_each_pair's_order": {"agree": 1, "disagree": 0}, "mean_difference": -11.4, "mean_absolute_difference_as_percent_of_the_mean_size": 10.6, "mean_absolute_difference_in_changes_between_members_as_percent_of_their_mean_size": 6.1}}}]}